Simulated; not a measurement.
{"formula": "Y2SiO4S", "space_group": "Pbcm", "property": "effective masses", "method": {"name": "r²SCAN without spin–orbit coupling or phonons, as the bare bands' conductivity masses, averaged over each edge's carriers at 300 K", "program": "The DFT code and BoltzTraP2 26.3.1", "known_error": "In our tests against HSE06 with spin–orbit coupling, r²SCAN's mean masses were 8% off for the electrons of 12 semiconductors and 13% off for the holes of nine, which were mostly too light."}, "notes": ["A carrier's mass is the harmonic mean over directions.", "The distance to the next band is the least at one k-point, among the states within 0.1 eV of the edge.", "Values are capped at 50 mₑ. A heavier mass is only rough, and the interpolation's noise can make it far too light.", "Coordinates of k are in the reciprocal axes of the conventional cell.", "The remaining notes are on the crystal's structure and ground state.", "The gap in r²SCAN is typically 20 to 30% too narrow, by our tests."], "structure": {"cell": {"a": 6.061, "b": 6.916, "c": 10.669}, "sites": [["Y", "4c", 0.1141, 0.25, 0], ["Y", "4d", 0.348, 0.529, 0.25], ["Si", "4c", 0.6192, 0.25, 0], ["O", "8e", 0.2184, 0.5679, 0.0289], ["O", "8e", 0.4575, 0.2383, 0.6218], ["S", "4d", 0.0353, 0.8278, 0.25]], "relaxed_in": "r²SCAN", "starting_structure": "a guess, made by putting other elements into another crystal's structure, and relaxing or resizing it with learned potentials"}, "values": {"electron_mass_mₑ": 0.78, "electron_masses_by_direction_mₑ": {"along b": 0.43, "along a": 0.99, "along c": 2.0}, "electron_density_of_states_mass_mₑ": 1.0, "effective_density_of_conduction_states_at_300_K_per_cm3": 2.6e+19, "conduction_bottom_at": "Γ", "distance_to_the_next_conduction_band_eV": 0.1, "hole_mass_mₑ": 0.88, "hole_masses_by_direction_mₑ": {"along b": 0.31, "along c": 6.5, "along a": "over 50"}, "hole_density_of_states_mass_mₑ": 3.2, "effective_density_of_valence_states_at_300_K_per_cm3": 1.4e+20, "valence_top_at": "zone-boundary point k = (0.5, 0, 0)", "distance_to_the_next_valence_band_eV": 0.0}, "ground_state": {"method": "r²SCAN", "program": "dft", "energy_above_hull_meV_per_atom": 0, "magnetic_order": "none"}, "notes_on_the_results": {"notes": ["Holes, whose edge lies at the zone-boundary point k = (0.5, 0, 0): 0.31 mₑ along b, 6.48 along c and 57 along a, with a harmonic mean of 0.88. Their density-of-states mass, with all bands and valleys, is 3.21 mₑ. At the edge's own wavevector, the next band lies 0.15 eV lower. Among the states within 0.1 eV of the edge, that vertical distance falls to zero."]}, "run_times": {"this_property": ["r²SCAN single point with band energies, 6 runs (32 atoms, 24 k-points): from 10 s (bands at 30 k-points) to 45 s (bands at 320 k-points) on 16 vCPUs (AMD EPYC), summing to 3.4 min.", "BoltzTraP2, band interpolation and Boltzmann transport (32 atoms, 7 bands, 636 irreducible k-points): 10 s on 4 vCPUs (Intel Xeon).", "Together these used 55 vCPU-minutes."]}}